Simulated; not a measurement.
{"material": "amorphous Si₉₅Sc₅ oxynitride with 12% N", "family": "silicate, aluminate and oxynitride glasses", "design": {"Al": 0, "Mg": 0, "Sr": 0, "La": 0, "Y": 0, "Sc": 5, "Ta": 0, "Ti": 0, "nitrogen": 12}, "nominal_atomic_percent": {"Si": 33.18, "Sc": 1.75, "O": 57.27, "N": 7.81}, "method": "One small cell of this glass, which a learned potential quenched from the melt. r²SCAN in the DFT code relaxed the atoms without spin, in a cell whose volume the potential had set, and HSE06 was run on the result. A gap lies between a cell's highest filled and lowest empty levels at Γ, so tail and defect states count. The formation energy is from the elements' crystals and O₂ and N₂ molecules, with no correction. The quench is many orders of magnitude faster than any real melt's, and the glass has no hydrogen or pores, so a deposited film may be denser or lighter. This composition may crystallise, unmix or lose nitrogen when it is really melted.", "check_against_measurements": "None of these values has been checked against measurements.", "atoms_in_the_cell": {"N": 6, "O": 46, "Sc": 2, "Si": 26}, "shows_crystalline_order": false, "formation_energy_ev_per_atom": -2.713, "r2scan_gap_ev": 4.467, "hse06_gap_ev": 5.583, "relaxation": {"converged": true, "steps": 7, "energy_change_ev": -0.093, "largest_force_left_ev_per_angstrom": 0.048}, "structure_from_the_learned_potential": {"cubic_cell_side_angstrom": 10.411, "positions_angstrom": {"N": [[8.394, 9.884, 3.996], [4.078, 7.66, 4.497], [6.978, 6.006, 0.312], [2.585, 2.292, 4.412], [8.93, 0.406, 1.72], [2.596, 7.495, 2.586]], "O": [[5.765, 9.598, 4.74], [5.487, 6.924, 2.254], [5.037, 1.292, 2.617], [4.556, 4.555, 10.406], [4.362, 1.739, 6.392], [7.273, 9.503, 6.763], [5.034, 3.474, 3.954], [6.29, 3.608, 1.721], [1.728, 1.828, 6.785], [7.356, 2.065, 3.534], [2.409, 10.347, 2.374], [1.498, 4.675, 0.583], [3.907, 0.878, 0.398], [2.973, 3.108, 2.158], [8.347, 3.493, 7.614], [0.812, 6.048, 8.914], [6.895, 3.508, 9.7], [3.17, 4.02, 7.074], [7.572, 7.55, 4.965], [7.632, 5.784, 2.999], [0.127, 10.352, 9.889], [4.791, 8.604, 6.967], [9.417, 4.376, 9.871], [3.158, 10.127, 5.456], [4.659, 9.241, 2.01], [0.692, 4.418, 6.291], [6.512, 8.148, 8.978], [5.413, 0.052, 8.654], [5.773, 3.799, 7.191], [2.681, 10.319, 8.772], [7.976, 8.112, 1.83], [8.872, 1.823, 9.744], [9.649, 5.809, 4.524], [8.959, 7.361, 9.271], [4.041, 2.302, 8.828], [9.897, 6.772, 6.852], [2.992, 5.095, 3.945], [1.545, 6.776, 5.245], [9.995, 1.822, 3.789], [1.932, 8.751, 0.346], [7.418, 4.959, 5.542], [1.248, 3.471, 8.748], [0.656, 1.991, 0.945], [0.139, 8.747, 2.418], [0.817, 8.522, 8.303], [7.18, 5.845, 7.993]], "Sc": [[1.301, 1.848, 2.843], [2.964, 3.452, 0.197]], "Si": [[4.416, 3.016, 7.367], [4.388, 9.021, 5.447], [3.423, 3.55, 3.68], [8.043, 6.051, 4.528], [2.918, 1.327, 5.719], [8.407, 3.264, 9.238], [2.702, 6.673, 4.14], [4.024, 0.288, 1.9], [4.312, 7.855, 2.784], [7.411, 6.822, 9.259], [1.701, 8.78, 1.949], [8.644, 1.098, 3.343], [8.966, 9.246, 2.449], [7.192, 4.526, 7.064], [9.843, 1.075, 0.408], [1.639, 3.425, 7.149], [10.286, 7.217, 8.352], [4.037, 0.684, 9.193], [0.586, 4.675, 9.704], [0.277, 5.898, 5.739], [6.049, 9.183, 7.833], [6.111, 4.464, 0.341], [1.405, 9.517, 9.416], [5.962, 2.615, 2.935], [7.052, 6.752, 1.845], [7.305, 9.156, 5.127]]}}, "structure_relaxed_by_dft": {"cubic_cell_side_angstrom": 10.411, "positions_angstrom": {"N": [[8.383, 9.878, 3.988], [4.075, 7.643, 4.51], [6.983, 5.995, 0.324], [2.589, 2.308, 4.405], [8.941, 0.408, 1.724], [2.604, 7.484, 2.575]], "O": [[5.761, 9.572, 4.731], [5.494, 6.919, 2.278], [4.993, 1.295, 2.653], [4.571, 4.578, 10.37], [4.379, 1.72, 6.389], [7.267, 9.455, 6.763], [5.037, 3.506, 3.941], [6.27, 3.567, 1.69], [1.757, 1.833, 6.796], [7.329, 2.047, 3.534], [2.389, 10.344, 2.354], [1.512, 4.729, 0.569], [3.934, 0.838, 0.401], [2.992, 3.141, 2.136], [8.378, 3.498, 7.609], [0.802, 6.085, 8.923], [6.914, 3.515, 9.678], [3.194, 4.007, 7.079], [7.57, 7.533, 4.945], [7.627, 5.75, 3.006], [0.157, 10.372, 9.912], [4.762, 8.639, 6.977], [9.426, 4.382, 9.872], [3.158, 10.139, 5.416], [4.668, 9.247, 2.037], [0.733, 4.44, 6.292], [6.472, 8.124, 8.984], [5.437, 0.044, 8.668], [5.786, 3.768, 7.217], [2.699, 10.314, 8.771], [7.982, 8.089, 1.849], [8.885, 1.821, 9.737], [9.644, 5.787, 4.53], [8.934, 7.388, 9.244], [4.044, 2.29, 8.838], [9.884, 6.775, 6.851], [2.972, 5.098, 3.953], [1.514, 6.809, 5.229], [9.975, 1.81, 3.814], [1.932, 8.725, 0.322], [7.404, 4.946, 5.552], [1.257, 3.507, 8.746], [0.629, 2.037, 0.97], [0.142, 8.749, 2.395], [0.802, 8.551, 8.284], [7.181, 5.829, 8.011]], "Sc": [[1.263, 1.849, 2.856], [2.967, 3.504, 0.207]], "Si": [[4.428, 2.997, 7.374], [4.382, 9.02, 5.445], [3.424, 3.558, 3.665], [8.039, 6.029, 4.538], [2.932, 1.338, 5.706], [8.434, 3.266, 9.231], [2.683, 6.676, 4.14], [4.002, 0.286, 1.914], [4.316, 7.864, 2.79], [7.401, 6.816, 9.267], [1.697, 8.756, 1.924], [8.628, 1.091, 3.338], [8.965, 9.246, 2.442], [7.203, 4.511, 7.083], [9.858, 1.095, 0.409], [1.66, 3.431, 7.157], [10.272, 7.244, 8.346], [4.057, 0.677, 9.204], [0.589, 4.702, 9.705], [0.274, 5.903, 5.747], [6.04, 9.169, 7.834], [6.117, 4.445, 0.325], [1.415, 9.525, 9.41], [5.94, 2.608, 2.939], [7.055, 6.737, 1.861], [7.301, 9.138, 5.118]]}}, "run_times": ["a learned potential's quench at 7 K/ps in LAMMPS, 4 melts to a run, 4 runs (398 atoms): 4,604 to 5,742 s each on 4 vCPUs (AMD EPYC).", "a learned potential's quench of 6 small cells in LAMMPS (80 atoms): 243 s on 4 vCPUs (AMD EPYC).", "r²SCAN relaxation, 6 runs (80 to 83 atoms): 16 to 62 s each on 16 vCPUs (AMD EPYC, Intel Xeon).", "r²SCAN single point, 6 runs (80 to 83 atoms): 6 to 21 s each on 16 vCPUs (AMD EPYC, Intel Xeon).", "HSE06 single point, 6 runs (80 to 83 atoms): 17 to 35 s each on 16 vCPUs (AMD EPYC, Intel Xeon)."]}